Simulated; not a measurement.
{"material": "Cmcm CrB(010) on P-4m2 AlInAs₂(001) [zincblende (100)]", "family": "metals on semiconductors and insulators", "design": {"substrate": "AlInAs2", "film": "CrB", "fit": 1}, "method": "One abrupt interface between two stoichiometric slabs in vacuum, at 0 K, with the film strained to the substrate. Indices are on the axes of each space group's standard setting. Each crystal was relaxed beforehand in r²SCAN+rVV10 in VASP. The learned potential PET-MAD ranked its faces and endings, and with D3 chose the arrangement, and but for magnetic metals and some other magnets set the film's thinning and inner displacements and each slab's far face, which DFT holds as they are. r²SCAN+rVV10 in our DFT code (PAW, 480 eV, dipole correction) relaxed up to 6 Å on each side of the interface, and the same atoms of each slab alone, for up to three pairs of endings. The values are those of the pair with the highest work of separation less the cost of its two cuts, which is the potential's less what the bare slabs gain in DFT. Band edges are those of the unstrained bulk crystals in HSE06, plus any spin–orbit shift from r²SCAN in VASP, lined up by the atoms' potentials in each slab's middle, and followed to the interface along any field there.", "check_against_measurements": {"summary": "The barriers were compared with published measurements on 249 pairs, whatever face was measured and with a pair's two barriers related by its measured gap, and were 0.45 eV off for electrons and 0.53 for holes (root mean square), with the largest misses on wide gaps. Their differences between two substrates under one metal beat predicting none, though for electrons only narrowly without the gaps of over 5 eV, but those between two metals on one substrate didn't: they were 0.44 eV off against 0.38, though 70% of those measured at 0.2 eV or more had the right sign. The works were compared with those of 62 pairs, mostly from liquid drops on ceramics or glass and then raised by 28% (the median by which the solid metals' calculated surface energies exceed their liquids' measured surface tensions), and were 0.76 J/m² too high on average, most of all on nitrides, SiC and diamond, and their differences were worse than predicting none (1.04 against 0.54 J/m²). The dipole is unchecked. Where two metals' barriers were calculated to differ by 0.65 eV or more, the measured difference was typically a third of that, so a ranking of metals is the calculation's, and may not hold in real contacts. The 25 electron barriers that were calculated at 0.6 eV or less, with 1.5 eV or more for holes, were 0.5 eV too low on average. About a fifth of the library was added after this comparison: most of its magnets, ordered alloys and semimetals, every crystal of over 24 atoms, and those with Pr, Nd or a noble gas. Eleven electron barriers with those metals, seven of them Cr's, were then 0.77 eV off, or 0.43 without Cr on BN, which was 2.2 eV too low. Three more were stopped unfinished.", "properties": {"electron barrier": {"bar": "missed, with an error in a change of substrate of 0.63 eV, against a bar of 0.40 and 1.31 for predicting no change", "least_change_taken_as_resolved": "0.65 eV"}, "hole barrier": {"bar": "missed, with an error in a change of substrate of 0.80 eV, against a bar of 0.40 and 1.71 for predicting no change", "least_change_taken_as_resolved": "0.8 eV"}}, "failed": {"a barrier's change between two metals on one substrate": "an error of 0.44 eV, against a bar of 0.40 and 0.38 for predicting no change", "work of separation": "an error in a change of 1.04 J/m², against a bar of 0.45 and 0.54 for predicting no change"}}, "warnings": ["Under this face, AlInAs₂'s ordered cell has planes with unlike shares of In and Al, where a random alloy's are alike. So its bare levels and the values belong to this ordering and ending, and needn't be the alloy's.", "AlInAs₂ is a small ordered cell, which stands for a crystal whose mixed atoms are usually disordered. Its gap and band edges may differ from a random one's by a few tenths of an eV.", "Nothing tests how far the two crystals would react in time, or whether this interface could be grown. Other faces, endings or oxygen contents can give very different values."], "caution": "Some of these results are doubtful; see the notes after them.", "substrate": {"formula": "AlInAs2", "space_group": "P-4m2", "lattice_lengths_A": [4.14, 4.14, 5.898], "face": "(001)", "cells_in_the_ending": 2, "outer_planes_before_relaxing": "In, As₂ at 1.6 Å, Al₂ at 2.9 Å", "on_the_relaxed_bare_face": "each element's outermost atom lies at a depth of 0.0 Å for In, 0.3 Å for As and 1.7 Å for Al", "hse06_gap_eV": 1.4, "r2scan_rvv10_gap_without_spin_orbit_coupling_eV": 1.22, "spin_orbit_coupling_included": true, "bare_ionisation_energy_eV": 4.91, "bare_electron_affinity_eV": 3.51}, "film": {"formula": "CrB", "space_group": "Cmcm", "lattice_lengths_A": [2.905, 7.79, 2.899], "face": "(010)", "cells_in_the_ending": 1, "outer_planes_before_relaxing": "Cr, B at 0.6 Å, B at 1.6 Å, Cr at 2.3 Å", "on_the_relaxed_bare_face": "each element's outermost atom lies at a depth of 0.0 Å for Cr and 0.4 Å for B", "note": "The lattice lengths are the unstrained crystal's, and the bare levels the strained film's.", "bare_work_function_eV": 4.2}, "fit": "4 cells of CrB(010) on 2 of AlInAs₂(001), with [100] along [110], in 34.3 Å² and 80 atoms; the film is strained by +1.0% and +0.8% in the plane and −0.2% along its normal", "values": {"electron_barrier_eV": 0.71, "hole_barrier_eV": 0.69, "work_of_separation_J_per_m2": 2.21, "shortest_distance_across_A": 2.43, "interface_dipole_eV": -0.02}, "standard_errors": {}, "definitions": {"electron_barrier_eV": "The substrate's conduction edge less the Fermi level.", "hole_barrier_eV": "The Fermi level less the substrate's valence edge.", "work_of_separation_J_per_m2": "The energy to part the interface into two relaxed slabs, with the film still strained.", "shortest_distance_across_A": "The shortest distance between an atom of the substrate and one of the film.", "interface_dipole_eV": "How far joining raises the film's levels against the substrate's, from where a common vacuum level puts them."}, "search": ["the learned potential PET-MAD, with D3's dispersion, relaxed 32 placings of 2 pairs of endings, and has a work of separation of 2.15 J/m² for this one", "AlInAs₂(001) is made neutral by a partly filled outer plane, and ends, before relaxing and in 2 cells of its face, in In, As₂ at 1.6 Å, Al₂ at 2.9 Å", "CrB ends, before relaxing and in one cell of its face, in Cr, B at 0.6 Å, B at 1.6 Å, Cr at 2.3 Å", "AlInAs₂'s indices are on its ordered cell's axes, and its (001) is the (100) face of its parent zincblende"], "other_endings": ["in the same DFT with CrB ending in B, Cr at 0.6 Å, Cr at 2.3 Å, B at 2.9 Å, which ranks 0.92 J/m² behind: electron barrier 0.93 eV, hole barrier 0.47 eV, dipole +0.58 eV and work of separation 1.19 J/m², with a bare work function of 5.01 eV for CrB and B–In nearest across (its joined cell's furthest atom, of In, moved 1.41 Å; less sure, for a rearranged joined cell and a rearranged bare slab)"], "bonding": "shortest distance across 2.43 Å (B–In, the film's atom first); contacts within 1.17 times their covalent radii and 0.7 Å of both atoms' shortest: B–In 2.9 per nm² at 2.43 Å, Cr–As 5.8 per nm² at 2.49 Å, Cr–In 11.7 per nm² at 2.74–2.90 Å", "structure": {"cell_A": [[4.14, 4.14, 0.0], [-4.14, 4.14, 0.0], [0.0, 0.0, 46.08]], "symbols": "In As As Al Al As As In In As As Al Al As As In In As As Al Al As As In In As As Al Al As As In Cr B B Cr Cr B B Cr Cr B B Cr Cr B B Cr Cr B B Cr Cr B B Cr Cr B B Cr Cr B B Cr Cr B B Cr Cr B B Cr Cr B B Cr Cr B B Cr", "substrate_atoms": 32, "positions_from_the_learned_potential_A": [[-0.0, 0.01, 6.55], [0.0, 5.82, 6.75], [-0.0, 2.47, 6.75], [-2.07, 6.21, 8.18], [2.07, 6.21, 8.18], [2.09, 4.14, 9.55], [-2.09, 4.14, 9.55], [0.0, 0.0, 11.15], [0.0, 4.14, 11.15], [0.0, 6.21, 12.75], [0.0, 2.07, 12.75], [2.07, 2.07, 14.1], [2.07, 6.21, 14.1], [2.07, 4.14, 15.45], [-2.07, 4.14, 15.45], [0.0, 0.0, 17.05], [0.0, 4.14, 17.05], [0.0, 6.21, 18.65], [0.0, 2.07, 18.65], [2.07, 2.07, 20.0], [2.07, 6.21, 20.0], [2.07, 4.14, 21.34], [-2.07, 4.14, 21.34], [0.0, 0.0, 22.95], [0.0, 4.14, 22.95], [0.0, 6.18, 24.55], [0.0, 2.1, 24.54], [-2.08, 6.17, 25.92], [2.08, 6.18, 25.91], [2.56, 4.09, 27.28], [-2.57, 4.08, 27.29], [0.0, 4.48, 27.87], [3.11, 3.37, 39.53], [1.04, 3.37, 39.11], [2.08, 2.34, 38.02], [0.01, 2.34, 37.39], [2.08, 2.34, 35.78], [0.01, 2.34, 35.17], [1.05, 1.3, 34.15], [1.05, 3.37, 33.54], [3.11, 3.37, 31.93], [1.05, 3.37, 31.29], [2.07, 2.32, 30.24], [0.01, 2.32, 29.79], [1.04, 1.3, 39.53], [-1.03, 1.3, 39.11], [0.01, 0.27, 38.02], [2.08, 4.41, 37.39], [0.01, 0.27, 35.78], [2.08, 4.41, 35.17], [3.12, 3.37, 34.15], [-1.02, 1.3, 33.54], [1.06, 1.3, 31.93], [-1.03, 1.3, 31.3], [0.01, 0.28, 30.28], [2.11, 4.38, 29.72], [1.04, 5.44, 39.53], [-1.03, 5.44, 39.11], [0.01, 4.41, 38.02], [-2.06, 4.41, 37.39], [0.01, 4.41, 35.78], [-2.06, 4.41, 35.17], [-1.02, 3.37, 34.15], [-1.03, 5.45, 33.54], [1.04, 5.45, 31.92], [-1.02, 5.46, 31.27], [0.02, 4.42, 30.3], [-2.08, 4.39, 29.72], [-1.03, 3.37, 39.53], [-3.1, 3.37, 39.11], [-2.06, 2.34, 38.02], [0.01, 6.48, 37.39], [-2.06, 2.34, 35.78], [0.01, 6.48, 35.17], [1.05, 5.44, 34.15], [-3.09, 3.38, 33.54], [-1.03, 3.38, 31.92], [-3.1, 3.37, 31.28], [-2.07, 2.32, 30.25], [-0.0, 6.54, 29.71]], "relaxed_positions_A": [[-0.0, 0.01, 6.55], [0.0, 5.82, 6.75], [-0.0, 2.47, 6.75], [-2.07, 6.21, 8.18], [2.07, 6.21, 8.18], [2.09, 4.14, 9.55], [-2.09, 4.14, 9.55], [0.0, 0.0, 11.15], [0.0, 4.14, 11.15], [0.0, 6.21, 12.75], [0.0, 2.07, 12.75], [2.07, 2.07, 14.1], [2.07, 6.21, 14.1], [2.07, 4.14, 15.45], [-2.07, 4.14, 15.45], [0.0, 0.0, 17.05], [0.0, 4.14, 17.05], [0.0, 6.21, 18.65], [0.0, 2.07, 18.65], [2.07, 2.07, 20.0], [2.07, 6.21, 20.0], [2.07, 4.14, 21.34], [-2.07, 4.14, 21.34], [0.0, 0.0, 22.95], [0.0, 4.14, 22.95], [-0.0, 6.18, 24.56], [0.0, 2.1, 24.55], [-2.08, 6.18, 25.94], [2.09, 6.18, 25.93], [2.58, 4.1, 27.3], [-2.58, 4.09, 27.3], [0.0, 4.5, 27.87], [3.11, 3.36, 39.54], [1.04, 3.36, 39.12], [2.08, 2.33, 38.03], [0.01, 2.33, 37.4], [2.08, 2.33, 35.79], [0.0, 2.33, 35.18], [1.04, 1.29, 34.16], [1.04, 3.36, 33.54], [3.1, 3.35, 31.93], [1.04, 3.36, 31.27], [2.07, 2.32, 30.24], [0.01, 2.3, 29.76], [1.04, 1.29, 39.54], [-1.03, 1.29, 39.12], [0.01, 0.26, 38.03], [2.08, 4.4, 37.4], [0.01, 0.26, 35.79], [2.07, 4.4, 35.18], [3.11, 3.36, 34.16], [-1.03, 1.29, 33.54], [1.05, 1.3, 31.93], [-1.04, 1.29, 31.28], [0.01, 0.26, 30.29], [2.09, 4.38, 29.73], [1.04, 5.43, 39.54], [-1.03, 5.43, 39.12], [0.01, 4.4, 38.03], [-2.06, 4.4, 37.4], [0.01, 4.4, 35.79], [-2.06, 4.4, 35.18], [-1.03, 3.36, 34.16], [-1.03, 5.43, 33.54], [1.04, 5.44, 31.93], [-1.03, 5.44, 31.26], [0.01, 4.4, 30.3], [-2.08, 4.38, 29.72], [-1.03, 3.36, 39.54], [-3.1, 3.36, 39.12], [-2.06, 2.33, 38.03], [0.01, 6.47, 37.4], [-2.06, 2.33, 35.79], [0.0, 6.47, 35.18], [1.04, 5.43, 34.16], [-3.1, 3.36, 33.54], [-1.03, 3.36, 31.93], [-3.09, 3.36, 31.28], [-2.07, 2.32, 30.25], [0.0, 6.52, 29.71]], "largest_force_eV_per_A": 0.008}, "notes_on_the_results": {"known_limit": "Against measurements of liquid metals on crystals with a gap, this method's works of separation did worse than predicting no change. They are those of ideal, clean faces, and can be many times the measured ones, above all on diamond, SiC and nitrides. ", "warnings": ["AlInAs₂'s bare levels, and so the dipole, are those of its partly filled plane, and may be far from a real surface's. So may the line-up, where the crystals hardly bond.", "Alone, the slab of AlInAs₂ has rearranged, moving an atom of In by 1.2 Å, much as in the joined cell. Its bare levels are that slab's, and the work is measured against it."]}, "run_times": ["structure search with the learned potential PET-MAD and D3 (80 atoms): 120 s on 16 vCPUs (AMD EPYC).", "r²SCAN+rVV10 potentials and edges of a bulk crystal in our DFT code (4 atoms): 4 s on 16 vCPUs (AMD EPYC).", "HSE06 band edges of a bulk crystal in our DFT code (4 atoms): 7 s on 16 vCPUs (AMD EPYC).", "r²SCAN+rVV10 relaxation of a slab in our DFT code, 5 runs (32 to 80 atoms): 35 to 342 s each on 16 vCPUs (AMD EPYC).", "r²SCAN+rVV10 single point of a slab in our DFT code, 5 runs (32 to 80 atoms): 20 to 174 s each on 16 vCPUs (AMD EPYC)."]}